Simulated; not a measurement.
{"series": "Pairs of B on a site of Si with a defect on a site of C in 4H-SiC, at the charge +1", "what_changes": "the partner", "about": "These values are gathered from the members' own records, and the series may have further members that aren't given here. A pair of members is compared in the methods that have both. The methods disagree on it if two put it in opposite orders, each by more than any stated margin, and it's otherwise too close to tell if one is within that margin. Signs are counted likewise. A percentage is null where the mean size is within the margin. Agreement between methods doesn't show that they're right.", "quantities": [{"quantity": "the relaxation volume with the Fermi level tied to the conduction band's edge, in Å³", "methods_and_checks": ["Plane-wave PAW DFT, from supercells' stresses, with each method on its own lattice. Against measurements, and as a share of their mean size, HSE06 missed the volumes of 12 dopants in Si, Ge, GaAs and diamond by 20% on average, the pressure shifts of 16 levels in Si, Ge, GaAs and InP by 19%, and the traceless dipoles of 6 defects in Si and diamond by 26%, with every clear sign right. Most of those levels' shifts are largely the band's own. No other host was checked, and so no oxide or nitride."], "members": [{"member": "Cl on a site of C", "HSE06": 4.6, "DD-r²SCAN": 4.9, "r²SCAN": 4.9}, {"member": "O on a site of C", "HSE06": -6.1, "DD-r²SCAN": -6.1, "r²SCAN": -6.1}, {"member": "S on a site of C", "HSE06": 2.6, "DD-r²SCAN": 2.9, "r²SCAN": 2.9}, {"member": "a vacancy of C", "HSE06": -6.3, "DD-r²SCAN": -5.9, "r²SCAN": -5.9}], "agreement": {"margin": 0.7, "all methods": {"on_each_member's_sign": {"agree": 4, "disagree": 0}, "on_each_pair's_order": {"agree": 5, "disagree": 0, "too_close_to_tell": 1}}, "DD-r²SCAN against HSE06": {"on_each_member's_sign": {"agree": 4, "disagree": 0}, "on_each_pair's_order": {"agree": 5, "disagree": 0, "too_close_to_tell": 1}, "mean_difference": 0.25, "mean_absolute_difference_as_percent_of_the_mean_size": 5.1, "mean_absolute_difference_in_changes_between_members_as_percent_of_their_mean_size": 2.9}, "r²SCAN against HSE06": {"on_each_member's_sign": {"agree": 4, "disagree": 0}, "on_each_pair's_order": {"agree": 5, "disagree": 0, "too_close_to_tell": 1}, "mean_difference": 0.25, "mean_absolute_difference_as_percent_of_the_mean_size": 5.1, "mean_absolute_difference_in_changes_between_members_as_percent_of_their_mean_size": 2.9}}}]}